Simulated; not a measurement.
{"formula": "NaAc2NbO6", "space_group": "P2_1/c", "property": "effective masses", "method": {"name": "r²SCAN without spin–orbit coupling or phonons, as the bare bands' conductivity masses, averaged over each edge's carriers at 300 K", "program": "The DFT code and BoltzTraP2 26.3.1"}, "notes": ["A carrier's mass is the harmonic mean over directions.", "The distance to the next band is the least at one k-point, among the states within 0.1 eV of the edge.", "Spin–orbit coupling on its heavy atoms can change the masses markedly.", "Coordinates of k are in the reciprocal axes of the conventional cell.", "The remaining notes are on the crystal's structure and ground state.", "In a wide-gap oxide of Ti, V, Nb, Ta, Mo or W, the gap in r²SCAN is typically 0 to 15% below the measured edge of absorption, by our tests."], "caution": "Some of these results are doubtful; see the notes after them.", "structure": {"cell": {"a": 5.828, "b": 6.034, "c": 10.093, "beta": 124.96}, "sites": [["Na", "2a", 0, 0, 0], ["Ac", "4e", 0.2369, 0.0527, 0.7478], ["Nb", "2d", 0.5, 0, 0.5], ["O", "4e", 0.1761, 0.18, 0.4549], ["O", "4e", 0.2672, 0.7253, 0.4437], ["O", "4e", 0.3671, 0.0379, 0.2702]], "relaxed_in": "r²SCAN", "starting_structure": "a guess, made by putting other elements into another crystal's structure, and relaxing or resizing it with learned potentials"}, "values": {"electron_mass_mₑ": 2.5, "electron_masses_by_direction_mₑ": {"along b": 1.6, "at 23° from [101]": 2.9, "at 12° from [10−1]": 4.3}, "electron_density_of_states_mass_mₑ": 2.4, "effective_density_of_conduction_states_at_300_K_per_cm3": 9.1e+19, "conduction_bottom_at": "Γ", "distance_to_the_next_conduction_band_eV": 0.16, "hole_mass_mₑ": 4.4, "hole_masses_by_direction_mₑ": {"along b": 3.3, "at 3° from c": 3.6, "at 3° from the normal to the bc plane": 11}, "hole_density_of_states_mass_mₑ": 8.4, "effective_density_of_valence_states_at_300_K_per_cm3": 6.2e+20, "valence_top_at": "zone-boundary point k = (0, 0.5, 0)", "distance_to_the_next_valence_band_eV": 0.0}, "ground_state": {"method": "r²SCAN", "program": "dft", "energy_above_hull_meV_per_atom": 0, "magnetic_order": "none"}, "notes_on_the_results": {"notes": ["Two bands meet at the valence top, to within 5 meV."], "on_the_method": {"known_error": "We have no test on bands as narrow as its holes', whose masses depend strongly on the functional, and whose real carriers often hop as small polarons, while in our tests the electrons' masses of 12 semiconductors were 8% off HSE06's."}}, "run_times": {"this_property": ["r²SCAN single point with band energies, 5 runs (20 atoms, 36 k-points): from 21 s (bands at 63 k-points) to 85 s (bands at 292 k-points) on 16 vCPUs (Intel Xeon), summing to 4.8 min.", "r²SCAN single point with band energies (20 atoms, 36 k-points, bands at 1 k-point): 29 s on 4 vCPUs (Intel Xeon).", "BoltzTraP2, band interpolation and Boltzmann transport (20 atoms, 11 bands, 576 irreducible k-points): 8 s on 4 vCPUs (AMD EPYC).", "Together these used 79 vCPU-minutes."]}}